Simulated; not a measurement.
{"series": "Pairs of a vacancy of O with a defect on a site of Zn in crystalline InGaZnO4 with Ga and Zn ordered, at the charge +1", "what_changes": "the partner", "about": "These values are gathered from the members' own records, and the series may have further members that aren't given here. A pair of members is compared in the methods that have both. The methods disagree on it if two put it in opposite orders, each by more than any stated margin, and it's otherwise too close to tell if one is within that margin. Signs are counted likewise. A percentage is null where the mean size is within the margin. Agreement between methods doesn't show that they're right.", "quantities": [{"quantity": "the relaxation volume with the Fermi level tied to the conduction band's edge, in Å³", "methods_and_checks": ["Plane-wave PAW DFT, from supercells' stresses, with each method on its own lattice. Against measurements, and as a share of their mean size, HSE06 missed the volumes of 12 dopants in Si, Ge, GaAs and diamond by 20% on average, the pressure shifts of 16 levels in Si, Ge, GaAs and InP by 19%, and the traceless dipoles of 6 defects in Si and diamond by 26%, with every clear sign right. Most of those levels' shifts are largely the band's own. No other host was checked, and so no oxide or nitride."], "members": [{"member": "Li on a site of Zn", "HSE06": 2.9, "DD-r²SCAN": 2.5, "r²SCAN": 2.2}, {"member": "a vacancy of Zn", "HSE06": 5.2, "DD-r²SCAN": 5.0, "HSEsol": 4.7}], "agreement": {"margin": 0.7, "all methods": {"on_each_member's_sign": {"agree": 2, "disagree": 0}, "on_each_pair's_order": {"agree": 1, "disagree": 0}}, "DD-r²SCAN against HSE06": {"on_each_member's_sign": {"agree": 2, "disagree": 0}, "on_each_pair's_order": {"agree": 1, "disagree": 0}, "mean_difference": -0.3, "mean_absolute_difference_as_percent_of_the_mean_size": 7.4, "mean_absolute_difference_in_changes_between_members_as_percent_of_their_mean_size": 8.7}}}]}